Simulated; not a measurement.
{"formula": "RbCaSbS4", "space_group": "P2_1/m", "property": "Bader charges", "method": {"name": "r²SCAN+rVV10, with Bader's analysis of the density", "program": "our DFT code", "known_error": "In our tests on over 100 crystals, our DFT code's and VASP's mean charges of an element differed by 0.01 e in the median, and by about 0.3 e at most, in perchlorates, where our DFT code's match a calculation with all the electrons."}, "notes": ["A Bader charge is not an oxidation state: in a salt it's usually smaller, and in an alloy it also counts how the atoms share the space.", "Our own script averages the atoms' charges, and gives any maximum of the density on a bond between two like atoms of a non-metal or metalloid to those atoms.", "The values leave out spin–orbit coupling.", "The remaining notes are on the crystal's structure and ground state.", "The gap in r²SCAN+rVV10 is typically 20 to 30% too narrow, by our tests."], "structure": {"cell": {"a": 6.799, "b": 6.908, "c": 8.891, "beta": 107.49}, "sites": [["Rb", "2e", 0.247, 0.25, 0.4419], ["Ca", "2e", 0.2722, 0.25, 0.9459], ["Sb", "2e", 0.7258, 0.25, 0.8277], ["S", "2e", 0.9428, 0.25, 0.0849], ["S", "2e", 0.9253, 0.25, 0.6571], ["S", "4f", 0.505, 0.49, 0.2125]], "relaxed_in": "r²SCAN+rVV10", "starting_structure": "a guess, made by putting other elements into a known structure and scaling its cell"}, "values": {"mean_charges_e": {"Rb": 0.85, "Ca": 1.56, "Sb": 1.64, "S": -1.01}, "mean_basin_volumes_Å3": {"Rb": 28.4, "Ca": 14.2, "Sb": 17.7, "S": 34.5}}, "ground_state": {"method": "r²SCAN+rVV10", "program": "our DFT code", "energy_above_hull_meV_per_atom": 44, "magnetic_order": "none"}, "run_times": {"this_property": ["Our DFT code, r²SCAN+rVV10 single point with Bader charges (14 atoms, 96 k-points): 18 s on 16 vCPUs (Intel Xeon)."]}}